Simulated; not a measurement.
{"formula": "Hf7AuC5", "space_group": "Cmcm", "property": "Bader charges", "method": {"name": "r²SCAN, with Bader's analysis of the density", "program": "our DFT code", "known_error": "In our tests on over 100 crystals, our DFT code's and VASP's mean charges of an element differed by 0.01 e in the median, and by about 0.3 e at most, in perchlorates, where our DFT code's match a calculation with all the electrons."}, "notes": ["Sites are numbered by element in the order of the structure's list, and are given only where an element's atoms differ by 0.05 e or more.", "A Bader charge is not an oxidation state: in a salt it's usually smaller, and in an alloy it also counts how the atoms share the space.", "Our own script averages the atoms' charges, and gives any maximum of the density on a bond between two like atoms of a non-metal or metalloid to those atoms.", "Electrons between the atoms, as in an electride, count as an atom's unless the density has a maximum there.", "The values leave out spin–orbit coupling."], "values": {"mean_charges_e": {"Hf": 1.85, "Au": -2.15, "C": -2.16}, "charges_of_unlike_sites_e": {"Hf1": 1.38, "Hf2": 1.99, "Hf3": 1.78, "Hf4": 2.01}, "mean_basin_volumes_Å3": {"Hf": 12.6, "Au": 27.3, "C": 14.4}}, "structure": {"cell": {"a": 3.322, "b": 11.094, "c": 20.333}, "sites": [["Hf", "4c", 0, 0.4899, 0.25], ["Hf", "8f", 0, 0.0888, 0.6003], ["Hf", "8f", 0, 0.173, 0.1632], ["Hf", "8f", 0, 0.3636, 0.5329], ["Au", "4c", 0, 0.7985, 0.25], ["C", "4a", 0, 0, 0], ["C", "8f", 0, 0.274, 0.0697], ["C", "8f", 0, 0.4543, 0.6384]], "relaxed_in": "r²SCAN", "starting_structure": "a guess, made by putting other elements into another crystal's structure, and relaxing or resizing it with learned potentials"}, "ground_state": {"method": "r²SCAN", "program": "our DFT code", "energy_above_hull_meV_per_atom": 0, "magnetic_order": "none"}, "run_times": {"this_property": ["Our DFT code, r²SCAN single point with Bader charges (26 atoms, 300 k-points): 31 s on 16 vCPUs (AMD EPYC)."]}}